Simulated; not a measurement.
{"formula": "Zr6MnAg", "space_group": "I4/mmm", "property": "Bader charges", "method": {"name": "r²SCAN, with Bader's analysis of the density", "program": "our DFT code", "known_error": "In our tests on over 100 crystals, our DFT code's and VASP's mean charges of an element differed by 0.01 e in the median, and by about 0.3 e at most, in perchlorates, where our DFT code's match a calculation with all the electrons."}, "notes": ["Sites are numbered by element in the order of the structure's list, and are given only where an element's atoms differ by 0.05 e or more.", "A Bader charge is not an oxidation state: in a salt it's usually smaller, and in an alloy it also counts how the atoms share the space.", "Our own script averages the atoms' charges, and gives any maximum of the density on a bond between two like atoms of a non-metal or metalloid to those atoms.", "Electrons between the atoms, as in an electride, count as an atom's unless the density has a maximum there.", "The remaining notes are on the crystal's structure and ground state.", "r²SCAN can give a metal moments that are too large, or that the real one lacks, and can choose the wrong order."], "caution": "The crystal's structure or ground state is in some doubt; see the notes after the results.", "structure": {"cell": {"a": 4.756, "c": 15.013}, "sites": [["Zr", "4e", 0, 0, 0.2468], ["Zr", "8g", 0, 0.5, 0.1147], ["Mn", "2a", 0, 0, 0], ["Ag", "2b", 0, 0, 0.5]], "relaxed_in": "r²SCAN", "starting_structure": "a guess, made by putting other elements into a known structure and scaling its cell"}, "values": {"mean_charges_e": {"Zr": 0.38, "Mn": -0.91, "Ag": -1.38}, "charges_of_unlike_sites_e": {"Zr1": 0.21, "Zr2": 0.47}, "mean_basin_volumes_Å3": {"Zr": 20.8, "Mn": 21.1, "Ag": 23.7}}, "ground_state": {"method": "r²SCAN", "program": "our DFT code", "energy_above_hull_meV_per_atom": 106, "magnetic_order": "antiferromagnetic"}, "notes_on_the_results": {"notes": ["The remaining notes are on the crystal's structure and ground state.", "Against the structure on which the magnetic orders were first compared, the lowest one's relaxation strains the crystal by up to 1.3%."]}, "run_times": {"this_property": ["Our DFT code, r²SCAN single point with Bader charges (16 atoms, 256 k-points, spin-polarised): 46 s on 16 vCPUs (AMD EPYC)."]}}